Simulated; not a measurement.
{"formula": "Ba5Mg19Si12", "space_group": "P-62m", "property": "plasma frequency and Fermi velocity", "method": {"name": "r²SCAN", "program": "The DFT code and BoltzTraP2 26.3.1", "known_error": "In our tests on 28 metals, its plasma frequencies missed the measured ones by 13% in the median and were mostly too high, most of all in the magnets Fe and FeSn, at 1.7 and 2.6 times the measured."}, "notes": ["BoltzTraP2 interpolated the bands from 180 irreducible k-points. The sums over the Fermi surface are at 300 K, without spin–orbit coupling. The plasma frequency is Drude's, unscreened. All electrons are taken to have one mean free path λ, which isn't calculated. Correlations that make electrons heavier are left out."], "caution": "Some of these results are doubtful; see the notes after them.", "structure": {"cell": {"a": 14.66, "c": 4.478}, "sites": [["Ba", "2c", "1/3", "2/3", 0], ["Ba", "3g", 0.1898, 0, 0.5], ["Mg", "1a", 0, 0, 0], ["Mg", "3f", 0.5583, 0, 0], ["Mg", "3g", 0.7191, 0, 0.5], ["Mg", "6j", 0.1753, 0.8002, 0], ["Mg", "6k", 0.1233, 0.485, 0.5], ["Si", "3f", 0.3717, 0, 0], ["Si", "3f", 0.8233, 0, 0], ["Si", "6k", 0.1673, 0.6897, 0.5]], "relaxed_in": "r²SCAN", "starting_structure": "a guess, made by putting other elements into another crystal's structure, and relaxing or resizing it with learned potentials"}, "values": {"plasma_frequency_eV": 0.44, "rms_fermi_velocity_1e5_m_per_s": 2.48, "resistivity_times_mean_free_path_1e-16_ohm_m2": 664, "lowest_plasma_frequency_eV": 0.32, "highest_plasma_frequency_eV": 0.61, "resistivity_times_mean_free_path_along_best_axis_1e-16_ohm_m2": 384, "resistivity_times_mean_free_path_along_worst_axis_1e-16_ohm_m2": null}, "ground_state": {"method": "r²SCAN", "program": "dft", "energy_above_hull_meV_per_atom": 0, "magnetic_order": "none"}, "notes_on_the_results": {"notes": ["The plasma frequency is 0.32 eV in the ab plane and 0.61 along c, with a root mean square of 0.44. On their own k-mesh, these sums have 0.028 states per eV and atom at the Fermi level.", "The resistivity times λ is 1000 × 10⁻¹⁶ Ω m² in the ab plane and 384 along c, with a harmonic mean of 664. A product of over 999 isn't given as a value, since it is only rough, and the k-mesh's noise can make it far too low.", "In this method it has few carriers, whose number rests on a slight overlap of the bands, so these figures are only rough.", "The remaining notes are on the crystal's structure and ground state.", "The ground state's bands, in r²SCAN, touch or overlap only slightly, and that functional can close a real gap."]}, "run_times": {"this_property": ["r²SCAN single point with band energies, 7 runs (36 atoms, 81 k-points): from 43 s (bands at 40 k-points) to 9.1 min (bands at 320 k-points) on 16 vCPUs (Intel Xeon), summing to 24 min.", "BoltzTraP2, band interpolation and Boltzmann transport, 4 runs (36 atoms, 10 bands): from 2 s (24 irreducible k-points) to 4 s (180 irreducible k-points) on 4 vCPUs (AMD EPYC), summing to 10 s.", "Together these used 6.5 vCPU-hours."]}}